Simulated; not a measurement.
{"formula": "Lu2BiO2", "space_group": "I4/mmm", "property": "Bader charges", "method": {"name": "r²SCAN, with Bader's analysis of the density", "program": "our DFT code", "known_error": "In our tests on over 100 crystals, our DFT code's and VASP's mean charges of an element differed by 0.01 e in the median, and by about 0.3 e at most, in perchlorates, where our DFT code's match a calculation with all the electrons."}, "notes": ["A Bader charge is not an oxidation state: in a salt it's usually smaller, and in an alloy it also counts how the atoms share the space.", "Our own script averages the atoms' charges, and gives any maximum of the density on a bond between two like atoms of a non-metal or metalloid to those atoms.", "Electrons between the atoms, as in an electride, count as an atom's unless the density has a maximum there.", "The values leave out spin–orbit coupling."], "values": {"mean_charges_e": {"Lu": 2.04, "Bi": -1.23, "O": -1.43}, "mean_basin_volumes_Å3": {"Lu": 13.8, "Bi": 42.2, "O": 12.6}}, "structure": {"cell": {"a": 3.791, "c": 13.222}, "sites": [["Lu", "4e", 0, 0, 0.3313], ["Bi", "2a", 0, 0, 0], ["O", "4d", 0, 0.5, 0.25]], "relaxed_in": "r²SCAN", "starting_structure": "a guess, made by putting other elements into another crystal's structure, and relaxing or resizing it with learned potentials"}, "ground_state": {"method": "r²SCAN", "program": "our DFT code", "energy_above_hull_meV_per_atom": 0, "magnetic_order": "none"}, "run_times": {"this_property": ["Our DFT code, r²SCAN single point with Bader charges (5 atoms, 972 k-points): 13 s on 4 vCPUs (AMD EPYC)."]}}